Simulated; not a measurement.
{"reaction": "MoF6 + Si(NH2)3 → MoF5 + SiF(NH2)3", "site": "Si(NH2)3 stands for a K centre, which is a threefold Si with an unpaired electron. The surface is silicon nitride.", "what": "Abstraction. It breaks Mo–F, and makes Si–F.", "about": "In area-selective deposition, unwanted growth often starts at a few sites or flaws of the surface that should stay bare. This is one first reaction at such a site, of a precursor, a fragment of one, an inhibitor, a co-reactant or a by-product. The second reactant is a small molecule that stands for one site of a surface, and its other groups only cap the bonds that would go on into the solid. It's free in the gas, so it lacks the solid's stiffness, crowding and neighbouring sites, and a cap that bends round and binds can set a value or a trend. Each molecule is taken as a monomer, though some dimerise, as many of Al's do. The entropies and rates are those of two free molecules, so they don't give a chance of sticking to a surface. The reaction was listed by rule, so the same pair may react faster in another way, and its molecules may never have been made. A complex may be held by a cap, and needn't be the lowest. Formulas show which atoms were joined at the start, and no multiple bonds.", "method": {"program": "PySCF 2.15.1, in Gaussian basis sets with density fitting. Elements beyond Kr have scalar-relativistic core potentials, and lighter ones no relativity.", "search": "The learned potential OrbMol-v2 searched each molecule's shapes, conformers and spins. It sought the path from random guesses with the bonds half made, and by drawing the free molecules together, and followed each saddle down on both sides. Isomers of one complex are taken to interconvert freely.", "structures": "The lowest few forms of each molecule and the lowest path's saddles were relaxed in ωB97X-D3(BJ), in def2-TZVP with def2-SVP on C and H. So were that path's intermediates, and the reactants' complex and the deepest one where the potential binds them by over 34 kJ/mol, in one whole spin. That functional also gave the harmonic vibrations (by finite differences), the dipoles, the Mayer bond orders and the Hirshfeld charges, whose free atoms are spherical, spin-restricted Hartree–Fock ones.", "energies": "Single points on those structures in def2-TZVPD, with no counterpoise correction. ωB97M-V is the main method, and each molecule has the spin that is lowest in it. Open shells are unrestricted, and so is a singlet saddle, pair's complex or molecule with a partly filled d shell, where ωB97X-D3(BJ) finds that lower. Those states were tested for stability only in that functional, from which the others start. The d⁰ molecules of Cr, Ru and Os were tested too, unless a doubt says otherwise, but are taken as open shells only where all four functionals prefer that by 8 kJ/mol or more, since exact exchange favours it. Other singlet molecules are restricted and untested. r²SCAN has no exact exchange, and usually puts barriers too low. Spin–orbit coupling is left out, but for the levels of free O, OH and halogen atoms, which are from separate first-order PBE0 runs in our DFT code.", "CCSD(T)": "On restricted Hartree–Fock orbitals with a frozen core, in def2-TZVPP, plus MP2's change on going to def2-QZVPP. It isn't extrapolated to a complete basis. Transition metals' outer s and p shells, and the d shells of Ga to Br and In to I, are correlated in these valence bases with no counterpoise correction, which overbinds their saddles and complexes (by up to 26 kJ/mol, or 39%, in a few tests in MP2).", "thermal_terms": "Ideal gases at 1 bar, of rigid rotors with unscaled harmonic vibrations, each in one conformer. The entropy of modes under about 100 cm⁻¹ is damped by Grimme's formula. All the methods share these terms.", "rates": "Transition-state theory from the free reactants over each saddle, with Eckart's tunnelling. That is in series with their meeting, as hard spheres 5 Å across, and with the products' parting, by detailed balance with such a meeting (or for a single product, with its falling apart at kT/h). They're forward rates, in the limit of high pressure, with any complex in a steady state. An error of 10 kJ/mol changes one eightfold at 300 °C. The shared entropies' error can be tenfold too, and isn't in the spread."}, "known_errors": ["Against measurements on small molecules, ωB97M-V missed three of our five marks. Its reaction enthalpies are off by 7 kJ/mol on average (8%) in 27 cases with no transition metal, which passed, and by 20 (24%) in 14 with one, which missed. Its 16 rates of abstraction are off threefold on average, which passed. Its 12 other rates are off twentyfold, and their changes between like cases by 106%, which missed. The worst are its only two of transition metals: Ti(NMe2)4 with NH3 is ten million times too slow, for no known reason, and Fe(CO)4 with H2, which changes spin, 20,000 times too fast. Its 20 activation energies are off by 7 kJ/mol (42%), which missed. In that order CCSD(T), which lacks that Ti case, is off by 6%, 16%, elevenfold, eightfold and 21%. Four more cases have no calculated rate. Nearly all the rates are of silanes and germanes, and none is of Mo, W, Ru, Rh or Ir, nor of an exchange between centres, a silylation, an addition to an oxo or a transfer of O.", "In 47 random cases with a rate, most of them small, a separate search from other random starts gave one over ten times higher in 1 (2%), by 300,000 times, and over ten times lower in 2.", "DFT refines only the potential's lowest saddle for a stage, unless that fails. ", "No site's model was checked against a measurement on a surface. So a small difference between two sites may be chance."], "molecules": {"MoF6": {"spin": "singlet", "reacting_bonds": ["Mo–F 1.82 Å, order 0.97"], "charges_e": ["Mo +1.15"], "dipole_D": 0.0, "symmetry_number": 24}, "Si(NH2)3": {"spin": "doublet", "dipole_D": 0.23, "symmetry_number": 3}, "MoF5": {"spin": "doublet", "charges_e": ["Mo +1.08"], "dipole_D": 0.73, "symmetry_number": 2}, "SiF(NH2)3": {"spin": "singlet", "reacting_bonds": ["Si–F 1.61 Å, order 1.09"], "charges_e": ["Si +0.50"], "dipole_D": 2.21, "symmetry_number": 1}}, "reaction_enthalpy_at_298_K_kJ_mol": {"ωB97M-V": -347.3, "PW6B95-D3(BJ)": -324.8, "PBE0-D3(BJ)": -308.5, "r²SCAN-D4": -256.8, "CCSD(T)": -338.0, "range": "90.5 kJ/mol, 29% of their mean size", "signs": "agree"}, "of_which_zero_point_kJ_mol": 2.9, "reaction_entropy_at_298_K_J_mol_K": 23.9, "ωB97M-V_reaction_free_energy_at_1_bar_kJ_mol": {"100 °C": -356.1, "200 °C": -358.3, "300 °C": -360.4, "400 °C": -362.4}, "paths": [{"whole_spin": "doublet", "tries": 76, "path": "The lowest found. A lower one may exist.", "stages": [{"no_barrier": "On the potential the free reactants can fall together into the products' complex with no barrier. ωB97X-D3(BJ) single points at 16 places on that approach, from +9 to -431 kJ/mol over those molecules in their lowest spins, show none over 4 kJ/mol, though one between two of them wouldn't show, and that functional and basis tend to bind more than ωB97M-V does."}], "lowest_complexes_found": [{"what": "the products' complex", "enthalpy_over_the_free_reactants_at_298_K_kJ_mol": {"ωB97M-V": -474.9, "PW6B95-D3(BJ)": -448.9, "PBE0-D3(BJ)": -432.8, "r²SCAN-D4": -383.9, "range": "91.0 kJ/mol, 21% of their mean size", "signs": "agree"}, "entropy_at_298_K_J_mol_K": -159.6, "parting": ["Mo–F 3.77 Å, order 0.00"], "forming": ["Si–F 1.59 Å, order 1.16"], "other_bonds_between_the_two": ["Mo–N 2.24 Å, order 0.53"], "charge_on_the_first_reactants_atoms_e": -0.43, "spin_on_them": 0.98}]}], "rates": {"no_saddle": "The methods enter only by the reaction's free energy, so their agreement says nothing of the rate's error.", "°C": [100, 200, 300, 400], "log10_rate_constant_cm3_per_molecule_and_s": {"hard spheres": [-9.5, -9.5, -9.4, -9.4]}, "ωB97M-V_log10_chance_per_collision": [0.0, 0.0, 0.0, 0.0], "ωB97M-V_limited_at_300_°C_by": "the reactants' meeting, so this is only a ceiling, and the need to line up can make the real rate far lower"}, "doubts": ["Some of these results are doubtful; see the notes after them."], "notes_on_the_results": {"doubts": ["The pair has a bound form at -475 kJ/mol in ωB97M-V, far under both the free reactants and the products. Unless only a cap holds that, the molecule may stay on the site instead, or react in another way."]}, "run_times": ["search over shapes, conformers and spins, with the learned potential OrbMol-v2, 4 runs (6 to 11 atoms): 21 to 51 s each on 4 vCPUs (AMD EPYC, Intel Xeon).", "ωB97X-D3(BJ) relaxations and vibrations, and single points in four functionals, in PySCF, 3 runs (7 to 11 atoms): 194 to 222 s each on 8 vCPUs (AMD EPYC, Intel Xeon).", "ωB97X-D3(BJ) relaxations and vibrations, and single points in four functionals, in PySCF (6 atoms): 1,001 s on 16 vCPUs (AMD EPYC).", "search for a reaction's path, with the learned potential OrbMol-v2 (17 atoms): 408 s on 16 vCPUs (AMD EPYC).", "ωB97X-D3(BJ) single points along a path, in PySCF (17 atoms): 2,965 s on 16 vCPUs (Intel Xeon).", "ωB97X-D3(BJ) relaxation of a complex, its vibrations, and single points in four functionals, in PySCF (17 atoms): 2,815 s on 16 vCPUs (AMD EPYC).", "CCSD(T) in a triple-zeta basis, and MP2 in that and a quadruple-zeta one, in PySCF, 2 runs (6 to 7 atoms): 585 to 2,412 s each on 16 vCPUs (AMD EPYC).", "CCSD(T) in a triple-zeta basis, and MP2 in that and a quadruple-zeta one, in PySCF, 2 runs (10 to 11 atoms): 344 to 573 s each on 8 vCPUs (AMD EPYC, Intel Xeon)."]}